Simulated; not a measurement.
{"formula": "LaPt3Ge", "space_group": "Cmcm", "property": "plasma frequency and Fermi velocity", "method": {"name": "r²SCAN", "program": "The DFT code and BoltzTraP2 26.3.1", "known_error": "In our tests on 28 metals, its plasma frequencies missed the measured ones by 13% in the median and were mostly too high, most of all in the magnets Fe and FeSn, at 1.7 and 2.6 times the measured."}, "notes": ["BoltzTraP2 interpolated the bands from 453 irreducible k-points. The sums over the Fermi surface are at 300 K, without spin–orbit coupling. The plasma frequency is Drude's, unscreened. All electrons are taken to have one mean free path λ, which isn't calculated. Correlations that make electrons heavier are left out."], "values": {"plasma_frequency_eV": 3.56, "rms_fermi_velocity_1e5_m_per_s": 4.5, "resistivity_times_mean_free_path_1e-16_ohm_m2": 19.6, "lowest_plasma_frequency_eV": 2.57, "highest_plasma_frequency_eV": 4.5, "resistivity_times_mean_free_path_along_best_axis_1e-16_ohm_m2": 14.1, "resistivity_times_mean_free_path_along_worst_axis_1e-16_ohm_m2": 30.7}, "structure": {"cell": {"a": 6.389, "b": 10.587, "c": 5.726}, "sites": [["La", "4c", 0, 0.2411, 0.25], ["Pt", "4c", 0, 0.6863, 0.25], ["Pt", "8e", 0.2851, 0, 0], ["Ge", "4c", 0, 0.9128, 0.25]], "relaxed_in": "r²SCAN", "starting_structure": "a guess, made by putting other elements into another crystal's structure, and relaxing or resizing it with learned potentials"}, "ground_state": {"method": "r²SCAN", "program": "dft", "energy_above_hull_meV_per_atom": 0, "magnetic_order": "none"}, "notes_on_the_results": {"notes": ["The plasma frequency is 4.50 eV along a, 3.33 along b and 2.57 along c, with a root mean square of 3.56. On their own k-mesh, these sums have 0.46 states per eV and atom at the Fermi level.", "The resistivity times λ is 14.1 × 10⁻¹⁶ Ω m² along a, 20.4 along b and 30.7 along c, with a harmonic mean of 19.6."]}, "run_times": {"this_property": ["r²SCAN single point with band energies, 5 runs (10 atoms, 240 k-points): from 8 s (bands at 72 k-points) to 22 s (bands at 320 k-points) on 16 vCPUs (AMD EPYC), summing to 78 s.", "BoltzTraP2, band interpolation and Boltzmann transport, 3 runs (10 atoms, 5 bands): from 4 s (72 irreducible k-points) to 5 s (453 irreducible k-points) on 4 vCPUs (AMD EPYC), summing to 13 s.", "Together these used 22 vCPU-minutes."]}}